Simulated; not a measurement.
{"formula": "Ba2YAg5Se6", "space_group": "C2/m", "property": "band gap", "method": {"name": "HSE06, without phonons or spin–orbit coupling, but for the values that name the coupling", "program": "dft", "known_error": "In our tests on 80 compounds of Cu or Ag, HSE06 missed the measured gap by 0.35 eV on average, and was usually too narrow."}, "notes": ["Coordinates of k are in the reciprocal axes of the conventional cell."], "values": {"band_gap_eV": 1.92, "gap_type": "indirect", "valence_top_at": "Γ", "conduction_bottom_at": "zone-boundary point k = (1, 0, −0.5)", "least_direct_gap_eV": 2.06, "least_direct_gap_at": "Γ", "band_gap_with_spin_orbit_eV": 1.89}, "structure": {"cell": {"a": 14.262, "b": 4.336, "c": 11.468, "beta": 93.48}, "sites": [["Ag", "2a", 0, 0, 0], ["Ag", "4i", 0.0243, 0, 0.2505], ["Ag", "4i", 0.3665, 0, 0.0388], ["Ba", "4i", 0.2523, 0, 0.7079], ["Y", "2d", 0, 0.5, 0.5], ["Se", "4i", 0.1296, 0, 0.4537], ["Se", "4i", 0.1632, 0, 0.0966], ["Se", "4i", 0.4166, 0, 0.2646]], "relaxed_in": "r²SCAN+rVV10", "starting_structure": "a guess, made by putting other elements into another crystal's structure, and relaxing or resizing it with learned potentials"}, "ground_state": {"method": "r²SCAN+rVV10", "program": "dft", "energy_above_hull_meV_per_atom": 0, "band_gap_eV": 1.39, "magnetic_order": "none"}, "notes_on_the_results": {"notes": ["The gap with spin–orbit coupling is HSE06's, less the 0.03 eV that the coupling takes from the gap in r²SCAN on this structure."]}, "run_times": {"this_property": ["HSE06 single point with band energies (14 atoms, 48 k-points, bands at 1 k-point): 67 s on 16 vCPUs (AMD EPYC).", "r²SCAN single point, 2 runs (14 atoms): 14 s (24 k-points) and 29 s (108 k-points) on 4 vCPUs (AMD EPYC).", "r²SCAN single point with band energies (14 atoms, 24 k-points, bands at 63 k-points): 13 s on 16 vCPUs (AMD EPYC).", "r²SCAN single point with band energies (14 atoms, 24 k-points, bands at 10 k-points): 16 s on 4 vCPUs (AMD EPYC).", "r²SCAN+SOC single point with band energies (14 atoms, 24 k-points, with a search for the band edges over many further k-points): 36 s on 16 vCPUs (AMD EPYC).", "Together these used 35 vCPU-minutes.", "Of these, the runs added for a study of the band edges with spin–orbit coupling (methods run: r²SCAN, r²SCAN+SOC) used 17 vCPU-minutes.", "A calculation may also rest on runs that weren't added for it."]}}